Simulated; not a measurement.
{"material": "I4₁/a SrZnF₄(001) on C2/m As₂Te₃(001)", "family": "junctions of semiconductors and insulators", "design": {"substrate": "As2Te3", "film": "SrZnF4", "fit": 1}, "method": "One abrupt interface between two stoichiometric slabs in vacuum, at 0 K, with the film strained to the substrate. Indices are on the axes of each space group's standard setting. Each crystal was relaxed beforehand in r²SCAN+rVV10 in VASP. The learned potential PET-MAD ranked its faces and endings, and with D3 chose the arrangement, and but for magnetic metals and some other magnets set the film's thinning and inner displacements and each slab's far face, which DFT holds as they are. r²SCAN+rVV10 in our DFT code (PAW, 480 eV, dipole correction) relaxed up to 6 Å on each side of the interface, and the same atoms of each slab alone, for up to three pairs of endings. The values are those of the pair with the highest work of separation less the cost of its two cuts, which is the potential's less what the bare slabs gain in DFT. Band edges are those of the unstrained bulk crystals in HSE06, plus any spin–orbit shift from r²SCAN in VASP, lined up by the atoms' potentials in each slab's middle, and followed to the interface along any field there.", "check_against_measurements": {"summary": "The valence offsets were compared with published measurements on 103 pairs, whatever face was measured, and the conduction offsets on 40, many of them derived from measured gaps. They were 0.91 and 0.93 eV off (root mean square). Half of the valence offsets were within 0.38 eV, but 19 missed by over 1 eV, and the worst by 3.9 eV. Sorted afterwards, those with a face that is said to be made neutral by a partly filled plane, or with a warning of a field, did no better than predicting no change, and those with a gap of over 6 eV were about 1.2 eV off. The work and the dipole are unchecked. About a fifth of the library was added after this comparison: most of its magnets, ordered alloys and semimetals, every crystal of over 24 atoms, and those with Pr, Nd or a noble gas.", "properties": {"valence offset": {"bar": "missed, with a mean error in a change of 0.92 eV, against a bar of 0.35 and 1.76 for predicting no change", "least_change_taken_as_resolved": "0.95 eV"}, "conduction offset": {"bar": "missed, with a mean error in a change of 0.70 eV, against a bar of 0.35 and 1.42 for predicting no change", "least_change_taken_as_resolved": "0.95 eV"}}}, "known_limit": "Our DFT code often warns that a k-mesh, which is shifted off Γ, lacks the crystal's symmetry. For 107 bulk crystals with that warning, the HSE06 gaps were within 0.1 eV of VASP's. Its effect on the slabs is untested.", "warnings": ["Spin–orbit coupling may close or invert As₂Te₃'s gap, which these edges don't allow for, so they may be out by a few tenths of an eV.", "Nothing tests how far the two crystals would react in time, or whether this interface could be grown. Other faces, endings or oxygen contents can give very different values."], "substrate": {"formula": "As2Te3", "space_group": "C2/m", "lattice_lengths_A": [14.653, 4.022, 10.022], "face": "(001)", "cells_in_the_ending": 1, "outer_planes_before_relaxing": "As, Te at 1.0 Å, Te at 1.5 Å, As at 3.0 Å", "on_the_relaxed_bare_face": "each element's outermost atom lies at a depth of 0.0 Å for As and 0.8 Å for Te", "hse06_gap_eV": 0.67, "r2scan_rvv10_gap_without_spin_orbit_coupling_eV": 0.57, "spin_orbit_coupling_included": true, "bare_ionisation_energy_eV": 4.89, "bare_electron_affinity_eV": 4.22}, "film": {"formula": "SrZnF4", "space_group": "I4_1/a", "lattice_lengths_A": [5.427, 5.427, 11.55], "face": "(001)", "cells_in_the_ending": 1, "outer_planes_before_relaxing": "F₂, SrZn at 1.0 Å, F₂ at 2.0 Å, F₂ at 2.9 Å", "on_the_relaxed_bare_face": "each element's outermost atom lies at a depth of 0.0 Å for F, 0.9 Å for Zn and 1.0 Å for Sr", "note": "The lattice lengths are the unstrained crystal's, and the bare levels the strained film's.", "hse06_gap_eV": 7.66, "r2scan_rvv10_gap_without_spin_orbit_coupling_eV": 5.89, "spin_orbit_coupling_included": true, "bare_ionisation_energy_eV": 10.1, "bare_electron_affinity_eV": 2.44}, "fit": "3 cells of SrZnF₄(001) on 3 of As₂Te₃(001), with [110] along [1-10], in 88.4 Å² and 216 atoms; the film is strained by +2.9% and −2.8% in the plane and +0.2% along its normal", "values": {"valence_offset_eV": -5.24, "conduction_offset_eV": 1.75, "work_of_separation_J_per_m2": 0.27, "shortest_distance_across_A": 2.9, "interface_dipole_eV": -0.04, "alignment": "straddling (type I), with the lower conduction edge in As₂Te₃ and the higher valence edge in As₂Te₃"}, "standard_errors": {}, "definitions": {"valence_offset_eV": "The film's valence edge less the substrate's.", "conduction_offset_eV": "The film's conduction edge less the substrate's.", "work_of_separation_J_per_m2": "The energy to part the interface into two relaxed slabs, with the film still strained.", "shortest_distance_across_A": "The shortest distance between an atom of the substrate and one of the film.", "interface_dipole_eV": "How far joining raises the film's levels against the substrate's, from where a common vacuum level puts them."}, "search": ["the learned potential PET-MAD, with D3's dispersion, relaxed 32 placings, and has a work of separation of 0.32 J/m² for this one", "As₂Te₃ ends, before relaxing and in one cell of its face, in As, Te at 1.0 Å, Te at 1.5 Å, As at 3.0 Å", "SrZnF₄ ends, before relaxing and in one cell of its face, in F₂, SrZn at 1.0 Å, F₂ at 2.0 Å, F₂ at 2.9 Å"], "other_endings": [], "bonding": "shortest distance across 2.90 Å (F–As, the film's atom first); contacts within 1.17 times their covalent radii and 0.7 Å of both atoms' shortest: Sr–As 1.1 per nm² at 3.54 Å, Sr–Te 1.1 per nm² at 3.83 Å", "structure": {"cell_A": [[2.011, 7.327, 0.0], [-12.065, 0.0, 0.0], [0.0, 0.0, 64.0]], "symbols": "As Te Te As Te Te As Te Te As As Te Te As Te Te As Te Te As As Te Te As Te Te As Te Te As As Te Te As Te Te As Te Te As As Te Te As Te Te As Te Te As As Te Te As Te Te As Te Te As As Te Te As Te Te As Te Te As As Te Te As Te Te As Te Te As As Te Te As Te Te As Te Te As F F Sr Zn F F F F Sr Zn F F F F Sr Zn F F F F Sr Zn F F F F Sr Zn F F F F Sr Zn F F F F Sr Zn F F F F Sr Zn F F F F Sr Zn F F F F Sr Zn F F F F Sr Zn F F F F Sr Zn F F F F Sr Zn F F F F Sr Zn F F F F Sr Zn F F F F Sr Zn F F F F Sr Zn F F F F Sr Zn F F F F Sr Zn F F F F Sr Zn F F F F Sr Zn F F", "substrate_atoms": 90, "positions_from_the_learned_potential_A": [[-6.02, 6.98, 7.16], [-8.04, 2.1, 8.01], [-8.03, 5.91, 8.6], [-6.04, 1.3, 9.98], [-6.03, 3.81, 11.07], [-8.04, 0.3, 11.73], [-8.04, 2.82, 12.82], [-8.04, 5.44, 14.28], [-6.03, 1.92, 14.76], [-6.03, 4.35, 15.78], [-8.04, 0.54, 17.04], [-8.04, 2.98, 18.06], [-8.04, 6.78, 18.53], [-6.03, 2.07, 19.99], [-6.03, 4.61, 21.08], [-8.04, 1.1, 21.73], [-8.04, 3.63, 22.81], [-8.04, 6.25, 24.27], [-6.03, 2.73, 24.75], [-6.03, 5.16, 25.77], [-8.04, 1.35, 27.03], [-8.04, 3.79, 28.05], [-6.03, 0.26, 28.52], [-6.03, 2.88, 29.98], [-6.06, 5.4, 31.06], [-8.05, 1.91, 31.73], [-8.02, 4.42, 32.86], [-7.97, 7.14, 34.25], [-6.05, 3.56, 34.74], [-5.96, 6.02, 35.64], [-2.0, 6.98, 7.16], [-4.02, 2.1, 8.01], [-4.01, 5.91, 8.6], [-2.01, 1.3, 9.98], [-2.01, 3.81, 11.07], [-4.02, 0.3, 11.73], [-4.02, 2.82, 12.82], [-4.02, 5.44, 14.28], [-2.01, 1.92, 14.76], [-2.01, 4.35, 15.78], [-4.02, 0.54, 17.04], [-4.02, 2.98, 18.06], [-4.02, 6.78, 18.53], [-2.01, 2.07, 19.99], [-2.01, 4.61, 21.08], [-4.02, 1.1, 21.73], [-4.02, 3.63, 22.81], [-4.02, 6.25, 24.27], [-2.01, 2.73, 24.75], [-2.01, 5.16, 25.77], [-4.02, 1.35, 27.03], [-4.02, 3.79, 28.05], [-2.01, 0.26, 28.52], [-2.01, 2.88, 29.98], [-1.99, 5.39, 31.09], [-4.02, 1.87, 31.68], [-4.02, 4.37, 32.81], [-4.03, 7.05, 34.12], [-2.05, 3.53, 34.72], [-2.08, 5.96, 35.61], [-10.04, 6.98, 7.16], [0.0, 2.1, 8.01], [0.01, 5.91, 8.6], [-10.06, 1.3, 9.98], [-10.05, 3.81, 11.07], [-0.0, 0.3, 11.73], [-0.0, 2.82, 12.82], [-0.0, 5.44, 14.28], [-10.05, 1.92, 14.76], [-10.05, 4.35, 15.78], [-0.0, 0.54, 17.04], [-0.0, 2.98, 18.06], [0.0, 6.78, 18.53], [-10.05, 2.07, 19.99], [-10.05, 4.61, 21.08], [-0.0, 1.1, 21.73], [-0.0, 3.63, 22.81], [-0.0, 6.25, 24.27], [-10.05, 2.73, 24.75], [-10.05, 5.16, 25.77], [-0.0, 1.35, 27.03], [-0.0, 3.79, 28.05], [-10.05, 0.26, 28.52], [-10.05, 2.88, 29.98], [-10.08, 5.42, 31.06], [0.01, 1.9, 31.75], [-0.0, 4.41, 32.84], [-0.04, 7.13, 34.3], [-10.04, 3.67, 34.93], [-10.01, 6.16, 35.71], [-5.6, 6.08, 56.84], [-11.72, 0.45, 56.84], [-7.66, 6.93, 55.91], [-8.66, 3.26, 55.96], [-8.77, 1.61, 54.94], [-8.55, 4.91, 54.95], [-6.26, 6.13, 53.99], [-11.06, 0.39, 53.99], [-7.32, 0.82, 53.01], [-11.0, 2.04, 53.03], [-9.37, 1.86, 52.04], [-7.95, 4.66, 52.04], [-9.27, 7.11, 51.1], [-6.03, 6.73, 51.1], [-8.66, 3.26, 50.13], [-7.65, 6.92, 50.08], [-7.77, 5.29, 49.09], [-9.54, 1.23, 49.09], [-11.89, 0.01, 48.24], [-5.43, 6.51, 48.24], [-6.31, 4.48, 47.2], [-10.0, 5.7, 47.25], [-8.38, 5.51, 46.23], [-8.93, 1.0, 46.23], [-5.58, 5.89, 45.31], [-11.73, 0.63, 45.32], [-7.65, 6.92, 44.34], [-8.66, 3.26, 44.3], [-8.78, 1.62, 43.3], [-8.54, 4.9, 43.3], [-6.22, 6.12, 42.4], [-11.11, 0.39, 42.41], [-7.32, 0.83, 41.44], [-11.01, 2.03, 41.45], [-9.39, 1.79, 40.43], [-7.94, 4.69, 40.39], [-9.34, 7.09, 39.45], [-5.97, 6.68, 39.51], [-8.69, 3.18, 38.52], [-7.64, 6.85, 38.58], [-7.92, 5.25, 37.56], [-9.35, 1.09, 37.54], [-2.92, 1.2, 56.84], [-7.03, 2.89, 56.84], [-4.98, 2.04, 55.91], [-3.97, 5.71, 55.96], [-4.08, 4.06, 54.94], [-5.87, 0.03, 54.95], [-3.58, 1.25, 53.99], [-6.37, 2.83, 53.99], [-2.63, 3.26, 53.01], [-6.31, 4.48, 53.03], [-4.67, 4.3, 52.04], [-3.26, 7.1, 52.04], [-6.59, 2.22, 51.1], [-3.35, 1.85, 51.1], [-3.96, 5.7, 50.13], [-4.97, 2.04, 50.08], [-5.09, 0.4, 49.09], [-4.85, 3.68, 49.09], [-7.2, 2.46, 48.24], [-2.75, 1.62, 48.24], [-1.62, 6.92, 47.2], [-7.31, 0.82, 47.25], [-5.7, 0.63, 46.23], [-4.24, 3.44, 46.23], [-2.9, 1.0, 45.31], [-7.04, 3.07, 45.32], [-4.97, 2.04, 44.34], [-3.96, 5.7, 44.3], [-4.09, 4.07, 43.3], [-5.86, 0.01, 43.3], [-3.51, 1.26, 42.46], [-6.41, 2.86, 42.41], [-2.63, 3.26, 41.43], [-6.31, 4.49, 41.41], [-4.68, 4.25, 40.4], [-3.21, 7.16, 40.53], [-6.64, 2.31, 39.48], [-3.27, 1.84, 39.47], [-3.87, 5.86, 38.62], [-4.94, 2.25, 38.58], [-5.22, 0.63, 37.62], [-4.57, 3.82, 37.59], [-10.29, 3.64, 56.84], [-2.34, 5.34, 56.84], [-0.28, 4.48, 55.91], [-1.29, 0.82, 55.96], [0.61, 6.5, 54.94], [-1.17, 2.47, 54.95], [-10.95, 3.69, 53.99], [-1.68, 5.27, 53.99], [-10.0, 5.7, 53.01], [-1.62, 6.92, 53.03], [0.02, 6.75, 52.04], [-0.58, 2.21, 52.04], [-1.9, 4.67, 51.1], [-10.73, 4.29, 51.1], [-1.28, 0.82, 50.13], [-0.28, 4.48, 50.08], [-0.4, 2.85, 49.09], [-0.16, 6.12, 49.09], [-2.51, 4.9, 48.24], [-10.12, 4.07, 48.24], [-11.0, 2.04, 47.2], [-2.62, 3.26, 47.25], [-1.01, 3.07, 46.23], [0.45, 5.89, 46.23], [-10.28, 3.44, 45.31], [-2.35, 5.51, 45.32], [-0.28, 4.48, 44.34], [-1.28, 0.82, 44.3], [0.6, 6.51, 43.3], [-1.17, 2.45, 43.3], [-10.91, 3.67, 42.41], [-1.73, 5.26, 42.45], [-9.98, 5.68, 41.42], [-1.59, 6.92, 41.55], [0.02, 6.72, 40.51], [-0.56, 2.26, 40.39], [-1.94, 4.68, 39.5], [-10.66, 4.2, 39.48], [-1.33, 0.71, 38.57], [-0.3, 4.26, 38.6], [-0.49, 2.69, 37.57], [-0.07, 5.93, 37.65]], "relaxed_positions_A": [[-6.02, 6.98, 7.16], [-8.04, 2.1, 8.01], [-8.03, 5.91, 8.6], [-6.04, 1.3, 9.98], [-6.03, 3.81, 11.07], [-8.04, 0.3, 11.73], [-8.04, 2.82, 12.82], [-8.04, 5.44, 14.28], [-6.03, 1.92, 14.76], [-6.03, 4.35, 15.78], [-8.04, 0.54, 17.04], [-8.04, 2.98, 18.06], [-8.04, 6.78, 18.53], [-6.03, 2.07, 19.99], [-6.03, 4.61, 21.08], [-8.04, 1.1, 21.73], [-8.04, 3.63, 22.81], [-8.04, 6.25, 24.27], [-6.03, 2.73, 24.75], [-6.03, 5.16, 25.77], [-8.04, 1.35, 27.03], [-8.04, 3.79, 28.05], [-6.03, 0.26, 28.52], [-6.03, 2.88, 29.98], [-6.06, 5.39, 31.11], [-8.04, 1.89, 31.7], [-8.01, 4.36, 32.87], [-7.97, 7.09, 34.12], [-6.05, 3.54, 34.76], [-5.97, 6.02, 35.57], [-2.0, 6.98, 7.16], [-4.02, 2.1, 8.01], [-4.01, 5.91, 8.6], [-2.01, 1.3, 9.98], [-2.01, 3.81, 11.07], [-4.02, 0.3, 11.73], [-4.02, 2.82, 12.82], [-4.02, 5.44, 14.28], [-2.01, 1.92, 14.76], [-2.01, 4.35, 15.78], [-4.02, 0.54, 17.04], [-4.02, 2.98, 18.06], [-4.02, 6.78, 18.53], [-2.01, 2.07, 19.99], [-2.01, 4.61, 21.08], [-4.02, 1.1, 21.73], [-4.02, 3.63, 22.81], [-4.02, 6.25, 24.27], [-2.01, 2.73, 24.75], [-2.01, 5.16, 25.77], [-4.02, 1.35, 27.03], [-4.02, 3.79, 28.05], [-2.01, 0.26, 28.52], [-2.01, 2.88, 29.98], [-2.0, 5.38, 31.13], [-4.02, 1.85, 31.67], [-4.01, 4.32, 32.83], [-4.02, 7.02, 34.03], [-2.03, 3.52, 34.74], [-2.05, 5.99, 35.55], [-10.04, 6.98, 7.16], [0.0, 2.1, 8.01], [0.01, 5.91, 8.6], [-10.06, 1.3, 9.98], [-10.05, 3.81, 11.07], [-0.0, 0.3, 11.73], [0.0, 2.82, 12.82], [0.0, 5.44, 14.28], [-10.05, 1.92, 14.76], [-10.05, 4.35, 15.78], [0.0, 0.54, 17.04], [0.0, 2.98, 18.06], [0.0, 6.78, 18.53], [-10.05, 2.07, 19.99], [-10.05, 4.61, 21.08], [0.0, 1.1, 21.73], [0.0, 3.63, 22.81], [0.0, 6.25, 24.27], [-10.05, 2.73, 24.75], [-10.05, 5.16, 25.77], [0.0, 1.35, 27.03], [0.0, 3.79, 28.05], [-10.05, 0.26, 28.52], [-10.05, 2.88, 29.98], [-10.08, 5.39, 31.11], [0.02, 1.88, 31.71], [-0.0, 4.36, 32.83], [-0.01, 7.08, 34.15], [-10.04, 3.64, 34.93], [-10.0, 6.13, 35.62], [-5.59, 6.08, 56.82], [-11.71, 0.45, 56.81], [-7.65, 6.92, 55.89], [-8.65, 3.26, 55.94], [-8.76, 1.61, 54.92], [-8.54, 4.91, 54.92], [-6.25, 6.13, 53.97], [-11.05, 0.38, 53.97], [-7.31, 0.81, 52.98], [-10.99, 2.03, 53.0], [-9.35, 1.86, 52.01], [-7.94, 4.65, 52.02], [-9.26, 7.1, 51.08], [-6.02, 6.73, 51.08], [-8.64, 3.25, 50.1], [-7.64, 6.92, 50.06], [-7.76, 5.28, 49.06], [-9.53, 1.23, 49.07], [-11.88, 0.01, 48.22], [-5.42, 6.5, 48.22], [-6.3, 4.47, 47.18], [-9.98, 5.7, 47.22], [-8.37, 5.51, 46.2], [-8.92, 1.0, 46.21], [-5.57, 5.88, 45.29], [-11.72, 0.62, 45.29], [-7.64, 6.92, 44.32], [-8.64, 3.25, 44.27], [-8.77, 1.62, 43.28], [-8.53, 4.89, 43.28], [-6.2, 6.11, 42.4], [-11.11, 0.39, 42.42], [-7.31, 0.83, 41.4], [-11.0, 2.03, 41.44], [-9.37, 1.8, 40.44], [-7.94, 4.67, 40.4], [-9.31, 7.12, 39.47], [-5.96, 6.65, 39.53], [-8.7, 3.17, 38.48], [-7.63, 6.83, 38.57], [-7.92, 5.23, 37.58], [-9.34, 1.07, 37.57], [-2.91, 1.19, 56.82], [-7.02, 2.89, 56.81], [-4.97, 2.04, 55.89], [-3.96, 5.7, 55.94], [-4.07, 4.05, 54.92], [-5.86, 0.02, 54.92], [-3.56, 1.24, 53.97], [-6.36, 2.82, 53.97], [-2.62, 3.25, 52.98], [-6.3, 4.48, 53.0], [-4.66, 4.3, 52.01], [-3.25, 7.09, 52.02], [-6.58, 2.22, 51.08], [-3.34, 1.84, 51.08], [-3.95, 5.7, 50.1], [-4.96, 2.03, 50.06], [-5.08, 0.4, 49.06], [-4.84, 3.67, 49.07], [-7.19, 2.45, 48.22], [-2.74, 1.62, 48.22], [-1.61, 6.92, 47.18], [-7.3, 0.81, 47.22], [-5.69, 0.62, 46.2], [-4.23, 3.44, 46.21], [-2.89, 1.0, 45.29], [-7.03, 3.06, 45.29], [-4.96, 2.03, 44.32], [-3.95, 5.7, 44.27], [-4.08, 4.06, 43.28], [-5.85, 0.01, 43.28], [-3.5, 1.24, 42.45], [-6.41, 2.86, 42.41], [-2.62, 3.25, 41.4], [-6.31, 4.48, 41.39], [-4.66, 4.26, 40.42], [-3.22, 7.14, 40.5], [-6.64, 2.33, 39.5], [-3.28, 1.8, 39.48], [-3.88, 5.82, 38.58], [-4.94, 2.2, 38.56], [-5.3, 0.6, 37.62], [-4.55, 3.77, 37.61], [-10.28, 3.63, 56.82], [-2.33, 5.33, 56.81], [-0.27, 4.48, 55.89], [-1.28, 0.82, 55.94], [0.62, 6.49, 54.92], [-1.16, 2.47, 54.92], [-10.94, 3.69, 53.97], [-1.67, 5.27, 53.97], [-9.99, 5.7, 52.98], [-1.61, 6.92, 53.0], [0.03, 6.74, 52.01], [-0.57, 2.21, 52.02], [-1.89, 4.66, 51.08], [-10.71, 4.28, 51.08], [-1.27, 0.81, 50.1], [-0.27, 4.47, 50.06], [-0.39, 2.84, 49.06], [-0.15, 6.11, 49.07], [-2.5, 4.89, 48.22], [-10.11, 4.06, 48.22], [-10.99, 2.03, 47.18], [-2.61, 3.25, 47.22], [-1.0, 3.06, 46.2], [0.46, 5.88, 46.21], [-10.26, 3.44, 45.29], [-2.34, 5.5, 45.29], [-0.27, 4.47, 44.32], [-1.27, 0.81, 44.27], [0.61, 6.5, 43.28], [-1.16, 2.45, 43.28], [-10.89, 3.66, 42.42], [-1.72, 5.26, 42.44], [-9.97, 5.68, 41.4], [-1.58, 6.92, 41.49], [0.04, 6.73, 40.49], [-0.56, 2.23, 40.43], [-1.93, 4.68, 39.5], [-10.65, 4.21, 39.51], [-1.29, 0.75, 38.55], [-0.27, 4.34, 38.58], [-0.39, 2.73, 37.62], [-0.07, 5.99, 37.67]], "largest_force_eV_per_A": 0.072}, "run_times": ["structure search with the learned potential PET-MAD and D3 (216 atoms): 447 s on 16 vCPUs (AMD EPYC).", "r²SCAN+rVV10 potentials and edges of a bulk crystal in our DFT code, 2 runs (10 to 12 atoms): 6 to 11 s each on 16 vCPUs (AMD EPYC, Intel Xeon).", "HSE06 band edges of a bulk crystal in our DFT code, 2 runs (10 to 12 atoms): 19 s each on 16 vCPUs (AMD EPYC).", "r²SCAN+rVV10 relaxation of a slab in our DFT code, 3 runs (90 to 216 atoms): 58 to 1,329 s each on 16 vCPUs (AMD EPYC).", "r²SCAN+rVV10 single point of a slab in our DFT code, 3 runs (90 to 216 atoms): 88 to 549 s each on 16 vCPUs (AMD EPYC)."]}